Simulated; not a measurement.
{"formula": "Na3LiRuO5", "space_group": "P-1", "property": "Bader charges", "method": {"name": "r²SCAN, with Bader's analysis of the density", "program": "our DFT code", "known_error": "In our tests on over 100 crystals, our DFT code's and VASP's mean charges of an element differed by 0.01 e in the median, and by about 0.3 e at most, in perchlorates, where our DFT code's match a calculation with all the electrons."}, "notes": ["Sites are numbered by element in the order of the structure's list, and are given only where an element's atoms differ by 0.05 e or more.", "A Bader charge is not an oxidation state: in a salt it's usually smaller, and in an alloy it also counts how the atoms share the space.", "Our own script averages the atoms' charges, and gives any maximum of the density on a bond between two like atoms of a non-metal or metalloid to those atoms.", "The remaining notes are on the crystal's structure and ground state.", "r²SCAN can choose the wrong magnetic order, or give one to a crystal that really has none."], "caution": "The crystal's structure or ground state is in some doubt; see the notes after the results.", "values": {"mean_charges_e": {"Na": 0.87, "Li": 0.9, "Ru": 2.22, "O": -1.14}, "charges_of_unlike_sites_e": {"O1": -1.19, "O2": -1.14, "O3": -1.16, "O4": -1.18, "O5": -1.05}, "mean_basin_volumes_Å3": {"Na": 7.7, "Li": 3.2, "Ru": 9.6, "O": 14.9}}, "structure": {"cell": {"a": 5.607, "b": 6.003, "c": 7.286, "alpha": 76.65, "beta": 72.33, "gamma": 72.9}, "sites": [["Na", "2i", 0.017, 0.2462, 0.497], ["Na", "2i", 0.1768, 0.0537, 0.1083], ["Na", "2i", 0.1994, 0.5497, 0.1049], ["Li", "2i", 0.3918, 0.8601, 0.6628], ["Ru", "2i", 0.3999, 0.341, 0.7026], ["O", "2i", 0.1506, 0.1561, 0.7809], ["O", "2i", 0.151, 0.6186, 0.771], ["O", "2i", 0.3461, 0.9194, 0.395], ["O", "2i", 0.3467, 0.4454, 0.4239], ["O", "2i", 0.4837, 0.2687, 0.9364]], "relaxed_in": "r²SCAN", "starting_structure": "a guess, made by putting other elements into another crystal's structure, and relaxing or resizing it with learned potentials"}, "ground_state": {"method": "r²SCAN", "program": "our DFT code", "energy_above_hull_meV_per_atom": 0, "magnetic_order": "antiferromagnetic"}, "notes_on_the_results": {"notes": ["The remaining notes are on the crystal's structure and ground state.", "Without a U, the gap in r²SCAN of a compound with moments on an open d shell can be several times too narrow.", "The ground state leaves out spin–orbit coupling, which is strong on Ru, and can change or remove the moments, and with them the order and any gap."]}, "run_times": {"this_property": ["Our DFT code, r²SCAN single point with Bader charges (40 atoms, 210 k-points, spin-polarised): 6.0 min on 16 vCPUs (Intel Xeon)."]}}